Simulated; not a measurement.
{"formula": "Y4Pd3Sn", "space_group": "Pmm2", "property": "orbital make-up of the electronic states", "method": {"name": "r²SCAN, with Löwdin's projections of the states", "program": "our DFT code", "known_error": "In our tests on 61 crystals, our DFT code and VASP agreed within 0.05 eV on a centre and 1 point on a share nine times in ten, but another choice of orbitals often changes a share by 10 to 60% of itself, and typically moves a centre by 0.1 eV, or by 0.3 for an early metal's d and 0.7 for a metal's p."}, "notes": ["Our DFT code projects the states on free atoms' orbitals, made orthogonal by Löwdin's method, and our own script averages over energy, so counts and shares are approximate.", "A shell's centre is the mean energy of the middle 80% of its filled states, over all its element's atoms, and its marks are the means around their 10% and 90% points. Its count includes its share of the bonds, so a formally empty shell has one too.", "Energies are from the Fermi level, and states are counted down to −12 eV, or −17 for Y 4d, Sn 5s and Sn 5p. A shell may have gaps between its marks, so its centre is a mean and needn't be a level. Weight in a distant band can pull a mark far out, and the centre too.", "Densities of states are of both spins, and are converged to about 5%, except beside narrow peaks and in dips. Those at the Fermi level are averaged over about 0.1 eV, so beside a steep edge they take in its tail.", "The rest of the states lies in shells that aren't named, such as most elements' outer s, or in no orbital, as between the atoms. Most metals' empty p shells aren't projected on, so their neighbours' counts and shares take in part of that weight.", "The d shell of Y is wide enough to take in part of the neighbours' states, so its weight in the filled states and at the Fermi level can be too high.", "These states are calculated without spin–orbit coupling, which would split Sn 5p."], "values": {"filled_shells": {"Y 4d": {"electrons_per_atom": 1.9, "centre_eV": -2.14, "lower_mark_eV": -4.5, "upper_mark_eV": -0.3}, "Pd 4d": {"electrons_per_atom": 9.3, "centre_eV": -3.39, "lower_mark_eV": -4.2, "upper_mark_eV": -2.4}, "Sn 5s": {"electrons_per_atom": 1.3, "centre_eV": -7.75, "lower_mark_eV": -8.6, "upper_mark_eV": -4.3}, "Sn 5p": {"electrons_per_atom": 3.1, "centre_eV": -2.34, "lower_mark_eV": -4.2, "upper_mark_eV": -0.6}}, "states_at_the_fermi_level_per_eV_per_atom": 0.75, "mean_states_per_eV_per_atom_in_ranges_from_the_fermi_level": {"−1.5 to 0 eV": 0.53, "−0.3 to 0 eV": 0.64, "0 to 0.3 eV": 0.85, "0 to 1.5 eV": 0.83}, "shares_at_the_fermi_level_percent": {"Y 4d": 64, "Sn 5p": 9, "Pd 4d": 6, "the rest": 21}, "states_at_the_fermi_level_per_eV_per_atom_of_its_element": {"Y 4d": 0.96, "Pd 4d": 0.11, "Sn 5s": 0.03, "Sn 5p": 0.56}}, "structure": {"cell": {"a": 3.907, "b": 4.526, "c": 10.744}, "sites": [["Y", "1a", 0, 0, 0], ["Y", "1b", 0, 0.5, 0.2985], ["Y", "1c", 0.5, 0, 0.51], ["Y", "1d", 0.5, 0.5, 0.7719], ["Pd", "1a", 0, 0, 0.7265], ["Pd", "1b", 0, 0.5, 0.5637], ["Pd", "1c", 0.5, 0, 0.2335], ["Sn", "1d", 0.5, 0.5, 0.0663]], "relaxed_in": "r²SCAN", "starting_structure": "a guess, made by putting other elements into a known structure and scaling its cell"}, "ground_state": {"method": "r²SCAN", "program": "our DFT code", "energy_above_hull_meV_per_atom": 47, "magnetic_order": "none"}, "notes_on_the_results": {"notes": ["Within 1.5 eV of the Fermi level the density of states, per eV and atom and averaged over about 0.1 eV, is highest (1.12) at +1.25 eV. Within 1.5 eV of the Fermi level it is lowest (0.31) at −0.55 eV."]}, "run_times": {"this_property": ["Our DFT code, r²SCAN single point with density of states (8 atoms, 288 k-points, 1,530-point k-mesh for the density of states): 42 s on 16 vCPUs (AMD EPYC)."]}}